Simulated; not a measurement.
{"formula": "CuNi2S4", "space_group": "Fd-3m", "property": "magnetic ground state among collinear orders", "method": {"name": "r²SCAN", "program": "dft", "known_error": "On metals of V to Ni other than oxides and halides in our tests, it told rightly whether a magnet has a net moment or is an antiferromagnet in 82 of 96, made strong magnets' net moments 14% too large on average, and gave moments to 13 of 22 that have no magnetic order. Its competing phases and elements may have used any of our builds. Put on one zero, their energies agreed within 0.13 meV per atom in nine of ten, but about one magnetic run in fifty ended in another state."}, "notes": ["The moments are spins alone, and a site's is that within a sphere whose radius is about 0.4 of its atom's shortest bond.", "The polarisation is averaged over about 0.1 eV.", "Moments that are too large can reverse the polarisation's sign, as they do in iron.", "In our tests r²SCAN made most magnetic metals' net moments too large, a few by over half. A weak moment can be several times too large, and even a large one may not be real.", "Without a U, r²SCAN can turn an insulating sulfide or selenide with moments into a metal, as r²SCAN did GaV₄S₈ in our tests, though most such metals had no gap in HSE06 either."], "caution": "Some of these results are doubtful; see the notes after them.", "structure": {"origin_choice": 2, "cell": {"a": 9.545}, "sites": [["Cu", "8a", 0.125, 0.125, 0.125], ["Ni", "16d", 0.5, 0.5, 0.5], ["S", "32e", 0.2609, 0.2609, 0.2609]], "relaxed_in": "r²SCAN", "starting_structure": "a guess, made by putting other elements into another crystal's structure, and relaxing or resizing it with learned potentials"}, "values": {"magnetic_order": "ferromagnetic", "kind_of_order_is_decided_in_this_method": true, "net_moment_μB_per_formula_unit": 1.0, "magnetisation_T": 0.11, "site_moments_μB": {"Cu": -0.04, "Ni": 0.51}, "spin_polarisation_at_fermi_level_percent": 91, "list_of_orders": [{"order": "parallel spins", "energy_meV_per_magnetic_atom": 0}, {"order": "spins opposed in 2/3 of the Ni–Ni pairs at 3.37 Å", "energy_meV_per_magnetic_atom": 18.0}, {"order": "spins opposed in 1/4 of the Ni–Ni pairs at 3.37 Å (0.2 to 0.5 μB on Ni)", "energy_meV_per_magnetic_atom": 26}, {"order": "spins opposed in 1/3 of the Ni–Ni pairs at 3.37 Å (0.2 μB on Ni)", "energy_meV_per_magnetic_atom": 30}]}, "ground_state": {"method": "r²SCAN", "program": "dft", "energy_above_hull_meV_per_atom": 0}, "notes_on_the_results": {"notes": ["By their coarse meshes of k-points, the list's energies can be several meV off.", "Learned potentials relaxed some other structures of this formula and put them higher, and DFT didn't calculate them, so one may still be lower.", "This is the lowest state found from six collinear starts. The list's distances and energies, per Ni, are from rougher runs with fewer k-points, on the structure relaxed from parallel spins. With the two compared states relaxed and with the full k-points, the best other state lies 16.5 meV per Ni higher. The list leaves out the state without moments, which lies at +32.", "The Ni ions lie on a symmetry axis and, by a rough count from the net moment, may have their d level partly filled, and no run started from a Jahn–Teller distortion that alternates from ion to ion. So r²SCAN could have missed a gap that needs such a distortion, or an order of the orbitals or charges.", "The minority spin has a gap of 0.16 eV, with the Fermi level within 0.05 eV of its lower edge."]}}